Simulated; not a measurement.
{"series": "Ag at the Σ3 (111)[1-10] symmetric tilt boundary of fcc metals", "what_changes": "the host", "about": "These values are gathered from the members' own records, and the series may have further members that aren't given here. A pair of members is compared in the methods that have both. The methods disagree on it if two put it in opposite orders, each by more than any stated margin, and it's otherwise too close to tell if one is within that margin. Signs are counted likewise. A percentage is null where the mean size is within the margin. Agreement between methods doesn't show that they're right.", "quantities": [{"quantity": "segregation energy, in eV: the guest's lowest form at the boundary less its lowest in the bulk, so negative where it's bound", "methods_and_checks": ["r²SCAN relaxations, from a learned potential's search, with the other methods as single points on those structures, scaled to their own lattices. They're at 0 K, with one guest in a small periodic cell. In our tests on 14 cases in metals, twice the area moved the lowest segregation energy by 0.04 eV on average (6% of the mean size, and at most 0.20 eV), and the change in the work of separation by 0.05 eV on average (5% of the mean size, and at most 0.39 eV). Harder searches on other potentials found a form over 0.05 eV lower, in the bulk or at the boundary, in none of 40 random cases, and on the faces in 1 of 40. This sort missed its lab check, of segregation energies in metals. Differences between guests' enthalpies in one metal were off by 0.43 eV, or 139% of their measured size. The median of three of our higher-energy boundaries stood for a polycrystal. Ours is the lowest site's energy at 0 K, while a measurement is made hot, and averages over many sites."], "members": [{"member": "Cu", "r²SCAN": 0.0, "PBEsol": 0.0, "RPBE": 0.0}, {"member": "Rh", "r²SCAN": -0.09, "PBEsol": -0.09, "RPBE": -0.08}], "agreement": {"margin": 0.05, "all methods": {"on_each_member's_sign": {"agree": 1, "disagree": 0, "too_close_to_tell": 1}, "on_each_pair's_order": {"agree": 1, "disagree": 0}}, "PBEsol against r²SCAN": {"on_each_member's_sign": {"agree": 1, "disagree": 0, "too_close_to_tell": 1}, "on_each_pair's_order": {"agree": 1, "disagree": 0}, "mean_difference": 0.0, "mean_absolute_difference_as_percent_of_the_mean_size": null, "mean_absolute_difference_in_changes_between_members_as_percent_of_their_mean_size": 0.0}, "RPBE against r²SCAN": {"on_each_member's_sign": {"agree": 1, "disagree": 0, "too_close_to_tell": 1}, "on_each_pair's_order": {"agree": 1, "disagree": 0}, "mean_difference": 0.005, "mean_absolute_difference_as_percent_of_the_mean_size": null, "mean_absolute_difference_in_changes_between_members_as_percent_of_their_mean_size": 11.1}}}, {"quantity": "change in the ideal work of separation, in eV for each guest, when the boundary is parted into two free faces, with the guest in its lowest form on or just under either face", "methods_and_checks": ["r²SCAN relaxations, from a learned potential's search, with the other methods as single points on those structures, scaled to their own lattices. They're at 0 K, with one guest in a small periodic cell. In our tests on 14 cases in metals, twice the area moved the lowest segregation energy by 0.04 eV on average (6% of the mean size, and at most 0.20 eV), and the change in the work of separation by 0.05 eV on average (5% of the mean size, and at most 0.39 eV). Harder searches on other potentials found a form over 0.05 eV lower, in the bulk or at the boundary, in none of 40 random cases, and on the faces in 1 of 40. This sort passed its lab check, of the sign of a guest's effect on cohesion in metals. Most of those measurements are loose, and the size of the change is unchecked."], "members": [{"member": "Cu", "r²SCAN": -0.58, "PBEsol": -0.54, "RPBE": -0.5}, {"member": "Rh", "note": "In r²SCAN, on the faces, the cell without the guest is magnetic, which may be an artefact.", "r²SCAN": -0.98, "PBEsol": -0.97, "RPBE": -0.96}], "agreement": {"margin": 0.05, "all methods": {"on_each_member's_sign": {"agree": 2, "disagree": 0}, "on_each_pair's_order": {"agree": 1, "disagree": 0}}, "PBEsol against r²SCAN": {"on_each_member's_sign": {"agree": 2, "disagree": 0}, "on_each_pair's_order": {"agree": 1, "disagree": 0}, "mean_difference": 0.025, "mean_absolute_difference_as_percent_of_the_mean_size": 3.2, "mean_absolute_difference_in_changes_between_members_as_percent_of_their_mean_size": 7.5}, "RPBE against r²SCAN": {"on_each_member's_sign": {"agree": 2, "disagree": 0}, "on_each_pair's_order": {"agree": 1, "disagree": 0}, "mean_difference": 0.05, "mean_absolute_difference_as_percent_of_the_mean_size": 6.4, "mean_absolute_difference_in_changes_between_members_as_percent_of_their_mean_size": 15.0}}}]}